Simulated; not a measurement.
{"formula": "K4AtBr3", "space_group": "Cmmm", "property": "Bader charges", "method": {"name": "r²SCAN+rVV10, with Bader's analysis of the density", "program": "our DFT code", "known_error": "In our tests on over 100 crystals, our DFT code's and VASP's mean charges of an element differed by 0.01 e in the median, and by about 0.3 e at most, in perchlorates, where our DFT code's match a calculation with all the electrons."}, "notes": ["A Bader charge is not an oxidation state: in a salt it's usually smaller, and in an alloy it also counts how the atoms share the space.", "Our own script averages the atoms' charges, and gives any maximum of the density on a bond between two like atoms of a non-metal or metalloid to those atoms.", "The values leave out spin–orbit coupling.", "The remaining notes are on the crystal's structure and ground state.", "Nearly all the compounds of At from which the hull is built are copies of like elements' compounds, so a missing competing phase is likelier than usual.", "Spin–orbit coupling, left out unless a result names it, is strong in At. In our r²SCAN tests it raised four astatides' formation energies by 0.2 eV per At atom, lowered KAtF₄'s by as much, and narrowed the astatides' gaps by up to 0.9 eV.", "The gap in r²SCAN+rVV10 is typically 20 to 30% too narrow, by our tests.", "With spin–orbit coupling a gap in r²SCAN+rVV10 is usually too narrow, so it needn't be nearer the real one than the gap without."], "values": {"mean_charges_e": {"K": 0.83, "At": -0.78, "Br": -0.85}, "mean_basin_volumes_Å3": {"K": 22.4, "At": 63.0, "Br": 49.7}}, "structure": {"cell": {"a": 9.496, "b": 13.424, "c": 4.743}, "sites": [["K", "4g", 0.2333, 0, 0], ["K", "4j", 0, 0.242, 0.5], ["At", "2c", 0.5, 0, 0.5], ["Br", "2d", 0, 0, 0.5], ["Br", "4e", 0.25, 0.25, 0]], "relaxed_in": "r²SCAN+rVV10", "starting_structure": "a guess, made by putting other elements into another crystal's structure, with its cell estimated from like compounds, by learned potentials and a fit to DFT's volumes"}, "ground_state": {"method": "r²SCAN+rVV10", "program": "our DFT code", "energy_above_hull_meV_per_atom": 16, "magnetic_order": "none"}, "run_times": {"this_property": ["Our DFT code, r²SCAN+rVV10 single point with Bader charges (8 atoms, 120 k-points): 32 s on 4 vCPUs (Intel Xeon)."]}}